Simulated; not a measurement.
{"property": "nucleation of a metal on a surface: a small cluster, flat against heaped", "metal": "Cu", "atoms": 5, "substrate": "bare ZrN(100)", "series": ["Cu clusters on bare ZrN(100), by the number of atoms", "Clusters of 5 atoms on bare ZrN(100), by the metal", "Clusters of 5 Cu atoms, by the substrate"], "slab": "The slab was cut from the bulk crystal, with 4 atomic layers. The lowest 2 are held at the bulk's places. Its cell has 104 atoms. ", "method": "Plane-wave PAW DFT, with a dipole correction, a 3×3 k-mesh and 0.15 eV of Gaussian smearing, from which the energies are extrapolated to none. r²SCAN+rVV10 (cutoff 510 eV) chose the structures. RPBE (510 eV) and PBEsol (510 eV) relaxed those again wherever they give a value, with no wider search. All are on r²SCAN+rVV10's lattice. In the DFT code each final energy had a search for lower electronic states with collinear spins, which doesn't try every magnetic order. There is no spin–orbit, zero-point or thermal term, and no vibrations were calculated. The free atom is in each method's lowest state, which needn't be the real atom's.", "search": "The learned potentials PET-MAD-S v1.6.0 and PET-OMat-S v1.0.0 (with D3) and a third one relaxed 470 random, grown and altered starts, and any that split or came within 4.3 Å of its periodic image was dropped. r²SCAN+rVV10 at 450 eV on a 2×2 k-mesh shifted off Γ began to relax 16 of their low structures, and went on with 3, of which 2 had the full settings. A potential also chose some of the relaxations' steps, but every structure here ends on DFT's own forces (at most 0.06 eV/Å, or 0.08 in the other relaxed methods).", "definitions": "A cluster is heaped if an atom sits on top of others, or stands over 1.2 Å above one and clearly further from the slab, so an upright one counts. Any other is called flat, and can be tilted, puckered or even three-dimensional. Either may be a saddle. One under which a bond of the slab has parted counts apart, as reacted. Reactions, alloying and defects weren't searched for. But for their difference, the energies are of the lower of flat and heaped, and a positive binding is a gain.", "known_errors": "This method missed our own marks against measurements. In r²SCAN+rVV10, dimers' binding on metals had a median error of 47% (0.09 eV; always guessing the measured median gives 34%), too strong in 6 of 14, with the right sign in 10 of 11 changes over 0.1 eV. Lone atoms' binding, nearly all on metals, had a median error of 26% (0.53 eV; always guessing the measured median gives 15%), too strong in 21 of 26, with the right sign in 48 of 62 changes over 0.1 eV. Whether the flat cluster of six is the lower gave the observed wetting in 50 of 59 pairs, and wrongly said 'wets' in 9 and 'does not wet' in 0, while guessing that metals alone are wetted gets 50. No nitride, silica or passivated face was among these. A search of twice the effort from another seed, on 25 random pairs of this sort, ended over 0.1 eV lower for 8 of 129 structures and as much higher for 1 (by at most 1.2 eV, or 11% of that one's binding against free atoms). It found 6 forms that the first hadn't, and missed 3. With a denser mesh (and a metal one layer thicker) or a wider sheet, the binding per atom of 12 clusters of four against free atoms moved by at most 0.09 eV (2%). Heaped less flat moved by at most 0.11 eV (10% of its mean size), but for one case whose new search missed the lowest heap, by 2.0 eV.", "doubts": ["Some of these results are doubtful; see the notes after them."], "note": "Its flat form's atoms differ in height by 1.1 Å, so that form isn't a level layer.", "energies_eV": {"heaped less flat, for the whole cluster (positive if flat is lower)": {"r²SCAN+rVV10": -0.21, "RPBE": 0.01, "PBEsol": -0.25}, "binding per atom, against lone adatoms": {"r²SCAN+rVV10": 0.78, "RPBE": 0.47, "PBEsol": 0.85}, "binding of the last atom, against a lone adatom": {"r²SCAN+rVV10": 1.26, "RPBE": 0.69, "PBEsol": 1.51}, "energy per atom over the bulk metal": {"r²SCAN+rVV10": 0.88, "RPBE": 0.76, "PBEsol": 0.88}, "binding per atom, against free atoms": {"r²SCAN+rVV10": 3.26, "RPBE": 2.28, "PBEsol": 3.2}, "binding against two clusters, of 3 and 2 atoms": {"r²SCAN+rVV10": 1.71, "RPBE": 1.36, "PBEsol": 1.67}}, "agreement_on_the_sign": {"heaped less flat, for the whole cluster (positive if flat is lower)": "too close to tell, as a value is within 0.05 eV of zero", "binding per atom, against lone adatoms": "all 3 methods agree"}, "structures_in_r²SCAN+rVV10": {"surface_cell_ang": [[11.67, 0.0], [0.0, 11.67]], "flat": {"shape": "three-dimensional", "raised_atoms": 0, "distances_between_neighbours_ang": [2.33, 2.35, 2.35, 2.36, 2.37, 2.47, 2.48], "each_atom's_nearest_in_the_slab_ang": ["N 1.95", "Zr 2.92", "N 1.93", "N 1.97", "Zr 2.85"], "heights_over_the_clean_slab's_highest_atom_but_H_ang": [1.78, 2.87, 1.76, 1.83, 2.83], "largest_move_of_a_slab_atom_but_H_ang": 0.17, "bader_charge_e": -1.08, "atoms'_Hirshfeld_moments_muB": [0.0, 0.0, 0.0, 0.0, 0.0], "moment_of_the_cell_muB": 0.0, "work_function_eV": 3.62, "binding_within_the_cluster_lifted_off_and_frozen_eV": 8.94, "binding_of_that_frozen_cluster_to_the_slab_eV": 7.14, "distance_to_its_periodic_image_ang": 7.5, "atoms_from_its_middle_ang": ["Cu -0.90 1.11 -0.43", "Cu -0.07 -0.81 0.66", "Cu 1.97 -0.62 -0.45", "Cu -2.20 -1.00 -0.38", "Cu 1.20 1.32 0.61"], "nearest_slab_atoms_ang": ["N 1.95 -0.53 -2.38", "N -0.73 1.25 -2.37", "N -2.57 -1.49 -2.26", "Zr -0.25 -1.07 -2.25", "Zr -3.05 0.85 -2.27", "Zr 1.51 1.74 -2.19", "Zr 2.42 -2.83 -2.26", "Zr 4.22 -0.09 -2.28", "Zr -1.19 3.52 -2.27", "Zr -2.08 -3.73 -2.32", "Zr -4.80 -1.90 -2.32"]}, "heaped": {"shape": "three-dimensional", "raised_atoms": 1, "distances_between_neighbours_ang": [2.32, 2.32, 2.32, 2.32, 2.69, 2.69, 2.69, 2.69], "each_atom's_nearest_in_the_slab_ang": ["N 1.99", "Zr 3.24", "N 1.99", "N 1.99", "N 1.99"], "heights_over_the_clean_slab's_highest_atom_but_H_ang": [1.8, 3.13, 1.8, 1.8, 1.8], "largest_move_of_a_slab_atom_but_H_ang": 0.15, "bader_charge_e": -0.91, "atoms'_Hirshfeld_moments_muB": [0.0, 0.0, 0.0, 0.0, 0.0], "moment_of_the_cell_muB": 0.0, "work_function_eV": 3.79, "binding_within_the_cluster_lifted_off_and_frozen_eV": 8.4, "binding_of_that_frozen_cluster_to_the_slab_eV": 7.89, "distance_to_its_periodic_image_ang": 8.0, "atoms_from_its_middle_ang": ["Cu -1.86 -0.37 -0.27", "Cu 0.00 0.00 1.07", "Cu 0.38 -1.86 -0.27", "Cu -0.37 1.86 -0.27", "Cu 1.86 0.37 -0.27"], "nearest_slab_atoms_ang": ["N -2.28 -0.46 -2.21", "N 0.46 -2.28 -2.21", "N -0.46 2.28 -2.21", "N 2.28 0.46 -2.21", "Zr 0.00 0.00 -2.18", "Zr 2.72 -1.82 -2.10", "Zr -1.82 -2.72 -2.10", "Zr -2.72 1.82 -2.10", "Zr 1.82 2.72 -2.10", "Zr 0.91 -4.51 -2.16", "Zr -4.51 -0.91 -2.16", "Zr 4.51 0.91 -2.16", "Zr -0.91 4.51 -2.16"]}}, "lone_adatom": {"binding_against_the_free_atom_eV": {"r²SCAN+rVV10": 2.48, "RPBE": 1.8, "PBEsol": 2.35}, "in_r²SCAN+rVV10": {"each_atom's_nearest_in_the_slab_ang": ["N 2.03"], "heights_over_the_clean_slab's_highest_atom_but_H_ang": [1.84], "largest_move_of_a_slab_atom_but_H_ang": 0.18, "bader_charge_e": -0.57, "atoms'_Hirshfeld_moments_muB": [0.0], "moment_of_the_cell_muB": 0.0, "work_function_eV": 3.14}}, "free_atom's_unpaired_electrons": {"r²SCAN+rVV10": 1.0, "RPBE": 1.0, "PBEsol": 1.0}, "bulk_metal_cohesive_energy_eV": {"r²SCAN+rVV10": 4.14, "RPBE": 3.04, "PBEsol": 4.08}, "clean_slab_in_r²SCAN+rVV10": {"work_function_eV": 2.29}, "other_runs": "Those of the lone adatom, the clean slab and the other references are in this pair's record of two atoms, and each smaller cluster's in its own.", "notes_on_the_results": {"doubts": ["The program questioned the state or energy of the heaped cluster of 4 in r²SCAN+rVV10 (density_in_vacuum) and the heaped cluster of 4 in RPBE (density_in_vacuum)."]}, "run_times": ["relaxations with a learned potential, and not DFT, 5 runs (109 atoms): 1 to 16 s each on one shared H100.", "search for a cluster's structures on the learned potential PET-MAD-S v1.6.0 (109 atoms): 437 s on 8 vCPUs (AMD EPYC).", "search for a cluster's structures on the learned potential PET-OMat-S v1.0.0 (109 atoms): 391 s on 8 vCPUs (AMD EPYC).", "r²SCAN+rVV10 points of a first look at a cluster, in the DFT code, 7 runs (109 atoms): 102 to 312 s each on 8 vCPUs (AMD EPYC, Intel Xeon).", "r²SCAN+rVV10 points of a first look at a cluster (first steps chosen on PET-MAD-S v1.6.0, corrected to them), in the DFT code, 5 runs (109 atoms): 128 to 208 s each on 8 vCPUs (AMD EPYC, Intel Xeon).", "r²SCAN+rVV10 points of a first look at a cluster (first steps chosen on PET-OMat-S v1.0.0, corrected to them), in the DFT code, 4 runs (109 atoms): 106 to 287 s each on 8 vCPUs (AMD EPYC, Intel Xeon).", "r²SCAN+rVV10 points that relax a cluster, in the DFT code, 2 runs (109 atoms): 71 to 166 s each on 8 vCPUs (AMD EPYC, Intel Xeon).", "r²SCAN+rVV10 points that relax a cluster (first steps chosen on PET-OMat-S v1.0.0, corrected to them), in the DFT code (109 atoms): 108 s on 8 vCPUs (Intel Xeon).", "r²SCAN+rVV10 points that relax a cluster, with the search for lower states, in the DFT code (109 atoms): 833 s on 32 vCPUs (Intel Xeon).", "r²SCAN+rVV10 points that relax a cluster, with the search for lower states (first steps chosen on PET-OMat-S v1.0.0, corrected to them), in the DFT code (109 atoms): 993 s on 32 vCPUs (Intel Xeon).", "RPBE points that relax a cluster, with the search for lower states, in the DFT code (109 atoms): 412 s on 32 vCPUs (AMD EPYC).", "PBEsol points that relax a cluster, with the search for lower states, in the DFT code (109 atoms): 387 s on 32 vCPUs (AMD EPYC).", "r²SCAN+rVV10 single points of a cluster lifted off its slab, with the search for lower states, in the DFT code, 2 runs (5 atoms): 206 to 229 s each on 8 vCPUs (Intel Xeon).", "RPBE points that relax a cluster, with the search for lower states (first steps chosen on PET-OMat-S v1.0.0, corrected to them), in the DFT code (109 atoms): 336 s on 32 vCPUs (AMD EPYC).", "PBEsol points that relax a cluster, with the search for lower states (first steps chosen on PET-OMat-S v1.0.0, corrected to them), in the DFT code (109 atoms): 480 s on 32 vCPUs (AMD EPYC)."]}